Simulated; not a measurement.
{"material": "P-3m1 NiTe₂(0001) on P2₁2₁2₁ GeF₂(101)", "family": "metals on semiconductors and insulators", "design": {"substrate": "GeF2", "film": "NiTe2", "fit": 1}, "method": "One abrupt interface between two stoichiometric slabs in vacuum, at 0 K, with the film strained to the substrate. Indices are on the axes of each space group's standard setting. Each crystal was relaxed beforehand in r²SCAN+rVV10 in VASP. The learned potential PET-MAD ranked its faces and endings, and with D3 chose the arrangement, and but for magnetic metals and some other magnets set the film's thinning and inner displacements and each slab's far face, which DFT holds as they are. r²SCAN+rVV10 in our DFT code (PAW, 480 eV, dipole correction) relaxed up to 6 Å on each side of the interface, and the same atoms of each slab alone, for up to three pairs of endings. The values are those of the pair with the highest work of separation less the cost of its two cuts, which is the potential's less what the bare slabs gain in DFT. Band edges are those of the unstrained bulk crystals in HSE06, plus any spin–orbit shift from r²SCAN in VASP, lined up by the atoms' potentials in each slab's middle, and followed to the interface along any field there.", "check_against_measurements": {"summary": "The barriers were compared with published measurements on 249 pairs, whatever face was measured and with a pair's two barriers related by its measured gap, and were 0.45 eV off for electrons and 0.53 for holes (root mean square), with the largest misses on wide gaps. Their differences between two substrates under one metal beat predicting none, though for electrons only narrowly without the gaps of over 5 eV, but those between two metals on one substrate didn't: they were 0.44 eV off against 0.38, though 70% of those measured at 0.2 eV or more had the right sign. The works were compared with those of 62 pairs, mostly from liquid drops on ceramics or glass and then raised by 28% (the median by which the solid metals' calculated surface energies exceed their liquids' measured surface tensions), and were 0.76 J/m² too high on average, most of all on nitrides, SiC and diamond, and their differences were worse than predicting none (1.04 against 0.54 J/m²). The dipole is unchecked. Where two metals' barriers were calculated to differ by 0.65 eV or more, the measured difference was typically a third of that, so a ranking of metals is the calculation's, and may not hold in real contacts. The 25 electron barriers that were calculated at 0.6 eV or less, with 1.5 eV or more for holes, were 0.5 eV too low on average. About a fifth of the library was added after this comparison: most of its magnets, ordered alloys and semimetals, every crystal of over 24 atoms, and those with Pr, Nd or a noble gas. Eleven electron barriers with those metals, seven of them Cr's, were then 0.77 eV off, or 0.43 without Cr on BN, which was 2.2 eV too low. Three more were stopped unfinished.", "properties": {"electron barrier": {"bar": "missed, with an error in a change of substrate of 0.63 eV, against a bar of 0.40 and 1.31 for predicting no change", "least_change_taken_as_resolved": "0.65 eV"}, "hole barrier": {"bar": "missed, with an error in a change of substrate of 0.80 eV, against a bar of 0.40 and 1.71 for predicting no change", "least_change_taken_as_resolved": "0.8 eV"}}, "failed": {"a barrier's change between two metals on one substrate": "an error of 0.44 eV, against a bar of 0.40 and 0.38 for predicting no change", "work of separation": "an error in a change of 1.04 J/m², against a bar of 0.45 and 0.54 for predicting no change"}}, "known_limit": "Against measurements of liquid metals on crystals with a gap, this method's works of separation did worse than predicting no change. They are those of ideal, clean faces, and can be many times the measured ones, above all on diamond, SiC and nitrides.", "warnings": ["Nothing tests how far the two crystals would react in time, or whether this interface could be grown. Other faces, endings or oxygen contents can give very different values."], "substrate": {"formula": "GeF2", "space_group": "P2_12_12_1", "lattice_lengths_A": [4.41, 5.09, 7.952], "face": "(101)", "cells_in_the_ending": 1, "outer_planes_before_relaxing": "GeF, F at 0.5 Å, GeF at 1.0 Å, F₂ at 1.5 Å", "on_the_relaxed_bare_face": "each element's outermost atom lies at a depth of 0.0 Å for Ge and 0.3 Å for F", "hse06_gap_eV": 5.14, "r2scan_rvv10_gap_without_spin_orbit_coupling_eV": 4.42, "spin_orbit_coupling_included": true, "bare_ionisation_energy_eV": 7.23, "bare_electron_affinity_eV": 2.08}, "film": {"formula": "NiTe2", "space_group": "P-3m1", "lattice_lengths_A": [3.849, 3.849, 5.288], "face": "(0001)", "cells_in_the_ending": 1, "outer_planes_before_relaxing": "Te, Ni at 1.3 Å, Te at 2.6 Å", "on_the_relaxed_bare_face": "each element's outermost atom lies at a depth of 0.0 Å for Te and 1.3 Å for Ni", "note": "The lattice lengths are the unstrained crystal's, and the bare levels the strained film's.", "bare_work_function_eV": 4.69}, "fit": "7 cells of NiTe₂(0001) on 2 of GeF₂(101), with [1-540] along [010], in 92.6 Å² and 183 atoms; the film is strained by +3.1% and +0.0% in the plane and −2.0% along its normal", "values": {"electron_barrier_eV": 2.64, "hole_barrier_eV": 2.5, "work_of_separation_J_per_m2": 0.22, "shortest_distance_across_A": 3.25, "interface_dipole_eV": -0.03}, "standard_errors": {}, "definitions": {"electron_barrier_eV": "The substrate's conduction edge less the Fermi level.", "hole_barrier_eV": "The Fermi level less the substrate's valence edge.", "work_of_separation_J_per_m2": "The energy to part the interface into two relaxed slabs, with the film still strained.", "shortest_distance_across_A": "The shortest distance between an atom of the substrate and one of the film.", "interface_dipole_eV": "How far joining raises the film's levels against the substrate's, from where a common vacuum level puts them."}, "search": ["the learned potential PET-MAD, with D3's dispersion, relaxed 32 placings, and has a work of separation of 0.19 J/m² for this one", "GeF₂ ends, before relaxing and in one cell of its face, in GeF, F at 0.5 Å, GeF at 1.0 Å, F₂ at 1.5 Å", "NiTe₂ ends, before relaxing and in one cell of its face, in Te, Ni at 1.3 Å, Te at 2.6 Å"], "other_endings": [], "bonding": "shortest distance across 3.25 Å (Te–F, the film's atom first); contacts within 1.17 times their covalent radii and 0.7 Å of both atoms' shortest: none", "structure": {"cell_A": [[-10.181, 0.0, 0.0], [-5.09, -9.093, 0.0], [0.0, 0.0, 48.0]], "symbols": "Ge F F Ge F F F F Ge F F Ge Ge F F Ge F F F F Ge F F Ge Ge F F Ge F F F F Ge F F Ge Ge F F Ge F F F F Ge F F Ge Ge F F Ge F F F F Ge F F Ge Ge F F Ge F F F F Ge F F Ge Ge F F Ge F F F F Ge F F Ge Ge F F Ge F F F F Ge F F Ge Ge F F Ge F F F F Ge F F Ge Ge F F Ge F F F F Ge F F Ge Te Ni Te Te Ni Te Te Ni Te Te Ni Te Te Ni Te Te Ni Te Te Ni Te Te Ni Te Te Ni Te Te Ni Te Te Ni Te Te Ni Te Te Ni Te Te Ni Te Te Ni Te Te Ni Te Te Ni Te Te Ni Te Te Ni Te Te Ni Te Te Ni Te", "substrate_atoms": 120, "positions_from_the_learned_potential_A": [[-10.17, -5.57, 6.77], [-5.56, -8.39, 7.02], [-9.71, -3.86, 7.18], [-7.56, -2.56, 7.65], [-8.8, -1.13, 7.67], [-8.77, -6.22, 7.87], [-6.23, -5.58, 8.36], [-6.24, -1.36, 8.58], [-15.19, -8.95, 8.62], [-7.23, -7.85, 9.32], [-8.05, -3.08, 9.33], [-7.61, -6.12, 9.65], [-10.18, -3.33, 10.76], [-5.56, -6.28, 10.99], [-9.75, -1.62, 11.23], [-7.65, -0.47, 11.71], [-8.81, -8.08, 11.79], [-8.99, -4.0, 12.07], [-6.44, -3.22, 12.35], [-6.29, -8.25, 12.62], [-5.13, -6.74, 12.72], [-7.16, -5.65, 13.14], [-8.11, -0.94, 13.45], [-7.6, -3.93, 13.68], [-10.14, -1.15, 14.6], [-5.56, -4.14, 14.83], [-9.71, -8.52, 15.14], [-7.68, -7.43, 15.56], [-8.83, -5.93, 15.66], [-8.99, -1.86, 15.93], [-6.44, -1.08, 16.21], [-6.29, -6.11, 16.48], [-5.13, -4.61, 16.58], [-7.16, -3.52, 17.0], [-8.11, -7.89, 17.31], [-7.6, -1.79, 17.53], [-10.14, -8.11, 18.46], [-5.56, -2.0, 18.68], [-9.71, -6.38, 18.99], [-7.68, -5.29, 19.42], [-8.83, -3.79, 19.52], [-8.99, -8.82, 19.79], [-6.43, -8.03, 20.12], [-6.27, -3.96, 20.35], [-5.11, -2.48, 20.43], [-7.21, -1.34, 20.93], [-8.11, -5.75, 21.13], [-7.63, -8.72, 21.4], [-10.19, -5.89, 22.46], [-5.48, -9.05, 22.81], [-9.76, -4.18, 22.82], [-7.55, -3.11, 23.62], [-8.76, -1.61, 23.68], [-8.79, -6.48, 23.69], [-6.27, -5.84, 24.32], [-6.24, -1.84, 24.62], [-5.04, -0.39, 24.58], [-7.19, -8.24, 24.8], [-8.12, -3.7, 25.2], [-7.7, -6.58, 25.31], [-5.08, -5.57, 6.77], [-10.65, -8.39, 7.02], [-4.61, -3.86, 7.18], [-2.47, -2.56, 7.65], [-3.71, -1.13, 7.67], [-3.68, -6.22, 7.87], [-11.32, -5.58, 8.36], [-1.15, -1.36, 8.58], [-10.1, -8.95, 8.62], [-12.32, -7.85, 9.32], [-2.96, -3.08, 9.33], [-12.7, -6.12, 9.65], [-5.09, -3.33, 10.76], [-10.65, -6.28, 10.99], [-4.66, -1.62, 11.23], [-2.56, -0.47, 11.71], [-13.9, -8.08, 11.79], [-3.9, -4.0, 12.07], [-11.53, -3.22, 12.35], [-11.38, -8.25, 12.62], [-10.22, -6.74, 12.72], [-12.25, -5.65, 13.14], [-3.02, -0.94, 13.45], [-2.51, -3.93, 13.68], [-5.05, -1.15, 14.6], [-10.65, -4.14, 14.83], [-14.8, -8.52, 15.14], [-12.77, -7.43, 15.56], [-3.74, -5.93, 15.66], [-3.9, -1.86, 15.93], [-1.35, -1.08, 16.21], [-11.38, -6.11, 16.48], [-10.22, -4.61, 16.58], [-2.07, -3.52, 17.0], [-13.2, -7.89, 17.31], [-2.51, -1.79, 17.53], [-5.05, -8.11, 18.46], [-10.65, -2.0, 18.68], [-4.62, -6.38, 18.99], [-12.77, -5.29, 19.42], [-3.74, -3.79, 19.52], [-14.08, -8.82, 19.79], [-11.52, -8.05, 20.13], [-11.35, -3.96, 20.34], [-10.2, -2.48, 20.43], [-2.1, -1.33, 20.89], [-13.2, -5.74, 21.14], [-12.74, -8.72, 21.41], [-5.05, -5.95, 22.55], [-10.68, -8.99, 22.92], [-4.68, -4.21, 22.86], [-2.46, -3.05, 23.47], [-3.72, -1.58, 23.63], [-3.69, -6.48, 23.83], [-11.31, -5.81, 24.23], [-1.15, -1.85, 24.51], [-10.13, -0.39, 24.53], [-12.23, -8.1, 25.15], [-2.97, -3.69, 25.05], [-12.68, -6.37, 25.44], [-9.73, -8.5, 41.23], [-11.93, -8.06, 39.94], [-10.49, -6.31, 38.69], [-9.81, -8.44, 36.0], [-12.0, -8.0, 34.73], [-10.55, -6.27, 33.45], [-9.88, -8.4, 30.77], [-12.07, -7.96, 29.5], [-10.61, -6.22, 28.22], [-9.0, -4.6, 41.23], [-11.2, -4.16, 39.94], [-9.76, -2.42, 38.69], [-9.08, -4.55, 36.0], [-11.27, -4.11, 34.73], [-9.83, -2.37, 33.45], [-9.14, -4.5, 30.78], [-11.33, -4.07, 29.51], [-9.9, -2.32, 28.22], [-6.09, -7.2, 41.23], [-8.29, -6.76, 39.94], [-6.85, -5.02, 38.69], [-6.17, -7.14, 36.0], [-8.36, -6.7, 34.73], [-6.92, -4.97, 33.45], [-6.24, -7.12, 30.8], [-8.43, -6.66, 29.52], [-6.97, -4.89, 28.28], [-5.36, -3.31, 41.23], [-7.56, -2.86, 39.94], [-6.13, -1.12, 38.69], [-5.45, -3.25, 36.0], [-7.64, -2.81, 34.73], [-6.19, -1.07, 33.45], [-5.51, -3.21, 30.8], [-7.71, -2.75, 29.54], [-6.28, -1.02, 28.23], [-12.63, -5.9, 41.23], [-4.65, -5.46, 39.94], [-3.22, -3.72, 38.69], [-12.72, -5.84, 36.0], [-4.73, -5.41, 34.73], [-3.28, -3.67, 33.45], [-12.76, -5.81, 30.78], [-4.79, -5.37, 29.56], [-3.37, -3.62, 28.26], [-1.73, -2.01, 41.23], [-3.93, -1.56, 39.94], [-7.58, -8.91, 38.69], [-1.81, -1.95, 36.0], [-4.0, -1.51, 34.73], [-7.64, -8.87, 33.45], [-1.87, -1.93, 30.78], [-4.09, -1.47, 29.54], [-7.73, -8.83, 28.25], [-8.27, -0.71, 41.23], [-0.29, -0.26, 39.94], [-14.12, -7.61, 38.69], [-8.35, -0.65, 36.0], [-0.36, -0.21, 34.73], [-14.19, -7.57, 33.45], [-8.41, -0.6, 30.78], [-0.44, -0.19, 29.54], [-14.31, -7.54, 28.26]], "relaxed_positions_A": [[-10.17, -5.57, 6.77], [-5.56, -8.39, 7.02], [-9.71, -3.86, 7.18], [-7.56, -2.56, 7.65], [-8.8, -1.13, 7.67], [-8.77, -6.22, 7.87], [-6.23, -5.58, 8.36], [-6.24, -1.36, 8.58], [-15.19, -8.95, 8.62], [-7.23, -7.85, 9.32], [-8.05, -3.08, 9.33], [-7.61, -6.12, 9.65], [-10.18, -3.33, 10.76], [-5.56, -6.28, 10.99], [-9.75, -1.62, 11.23], [-7.65, -0.47, 11.71], [-8.81, -8.08, 11.79], [-8.99, -4.0, 12.07], [-6.44, -3.22, 12.35], [-6.29, -8.25, 12.62], [-5.13, -6.74, 12.72], [-7.16, -5.65, 13.14], [-8.11, -0.94, 13.45], [-7.6, -3.93, 13.68], [-10.14, -1.15, 14.6], [-5.56, -4.14, 14.83], [-9.71, -8.52, 15.14], [-7.68, -7.43, 15.56], [-8.83, -5.93, 15.66], [-8.99, -1.86, 15.93], [-6.44, -1.08, 16.21], [-6.29, -6.11, 16.48], [-5.13, -4.61, 16.58], [-7.16, -3.52, 17.0], [-8.11, -7.89, 17.31], [-7.6, -1.79, 17.53], [-10.14, -8.11, 18.46], [-5.56, -2.0, 18.68], [-9.71, -6.38, 18.99], [-7.68, -5.29, 19.42], [-8.83, -3.79, 19.52], [-8.99, -8.82, 19.79], [-6.43, -8.02, 20.1], [-6.27, -3.98, 20.35], [-5.12, -2.48, 20.43], [-7.18, -1.36, 20.88], [-8.11, -5.75, 21.15], [-7.61, -8.74, 21.38], [-10.15, -5.9, 22.38], [-5.49, -9.05, 22.71], [-9.7, -4.2, 22.79], [-7.55, -3.11, 23.55], [-8.76, -1.61, 23.59], [-8.79, -6.54, 23.61], [-6.28, -5.81, 24.25], [-6.24, -1.83, 24.55], [-5.04, -0.39, 24.5], [-7.12, -8.23, 24.72], [-8.12, -3.69, 25.14], [-7.7, -6.57, 25.25], [-5.08, -5.57, 6.77], [-10.65, -8.39, 7.02], [-4.61, -3.86, 7.18], [-2.47, -2.56, 7.65], [-3.71, -1.13, 7.67], [-3.68, -6.22, 7.87], [-11.32, -5.58, 8.36], [-1.15, -1.36, 8.58], [-10.1, -8.95, 8.62], [-12.32, -7.85, 9.32], [-2.96, -3.08, 9.33], [-12.7, -6.12, 9.65], [-5.09, -3.33, 10.76], [-10.65, -6.28, 10.99], [-4.66, -1.62, 11.23], [-2.56, -0.47, 11.71], [-13.9, -8.08, 11.79], [-3.9, -4.0, 12.07], [-11.53, -3.22, 12.35], [-11.38, -8.25, 12.62], [-10.22, -6.74, 12.72], [-12.25, -5.65, 13.14], [-3.02, -0.94, 13.45], [-2.51, -3.93, 13.68], [-5.05, -1.15, 14.6], [-10.65, -4.14, 14.83], [-14.8, -8.52, 15.14], [-12.77, -7.43, 15.56], [-3.74, -5.93, 15.66], [-3.9, -1.86, 15.93], [-1.35, -1.08, 16.21], [-11.38, -6.11, 16.48], [-10.22, -4.61, 16.58], [-2.07, -3.52, 17.0], [-13.2, -7.89, 17.31], [-2.51, -1.79, 17.53], [-5.05, -8.11, 18.46], [-10.65, -2.0, 18.68], [-4.62, -6.38, 18.99], [-12.77, -5.29, 19.42], [-3.74, -3.79, 19.52], [-14.08, -8.82, 19.79], [-11.51, -8.04, 20.11], [-11.36, -3.96, 20.32], [-10.2, -2.48, 20.43], [-2.08, -1.35, 20.84], [-13.21, -5.74, 21.15], [-12.71, -8.75, 21.39], [-5.04, -5.93, 22.49], [-10.64, -9.02, 22.8], [-4.64, -4.21, 22.83], [-2.46, -3.07, 23.41], [-3.72, -1.62, 23.57], [-3.72, -6.53, 23.77], [-11.31, -5.83, 24.14], [-1.16, -1.84, 24.45], [-10.14, -0.39, 24.44], [-12.2, -8.14, 25.0], [-2.92, -3.74, 25.0], [-12.65, -6.41, 25.34], [-9.67, -8.37, 41.15], [-11.87, -7.92, 39.85], [-10.44, -6.18, 38.6], [-9.76, -8.31, 35.91], [-11.95, -7.87, 34.64], [-10.5, -6.13, 33.36], [-9.89, -8.39, 30.74], [-12.08, -7.95, 29.44], [-10.61, -6.21, 28.15], [-8.95, -4.47, 41.15], [-11.15, -4.03, 39.85], [-9.71, -2.28, 38.6], [-9.03, -4.41, 35.91], [-11.22, -3.97, 34.64], [-9.77, -2.24, 33.36], [-9.15, -4.5, 30.74], [-11.34, -4.06, 29.45], [-9.91, -2.31, 28.16], [-6.04, -7.07, 41.15], [-8.24, -6.62, 39.85], [-6.8, -4.88, 38.6], [-6.12, -7.01, 35.91], [-8.31, -6.57, 34.64], [-6.87, -4.83, 33.36], [-6.25, -7.11, 30.76], [-8.43, -6.66, 29.48], [-6.97, -4.9, 28.22], [-5.31, -3.17, 41.15], [-7.51, -2.73, 39.85], [-6.07, -0.98, 38.6], [-5.39, -3.11, 35.91], [-7.58, -2.67, 34.64], [-6.14, -0.94, 33.36], [-5.52, -3.21, 30.75], [-7.71, -2.75, 29.47], [-6.28, -1.02, 28.17], [-12.58, -5.77, 41.15], [-4.6, -5.32, 39.85], [-3.17, -3.58, 38.6], [-12.67, -5.71, 35.91], [-4.68, -5.27, 34.64], [-3.23, -3.54, 33.36], [-12.78, -5.81, 30.73], [-4.8, -5.36, 29.5], [-3.38, -3.59, 28.21], [-1.67, -1.87, 41.15], [-3.87, -1.43, 39.85], [-7.53, -8.78, 38.6], [-1.76, -1.81, 35.91], [-3.95, -1.37, 34.64], [-7.59, -8.73, 33.36], [-1.88, -1.92, 30.73], [-4.08, -1.45, 29.5], [-7.73, -8.82, 28.2], [-8.22, -0.57, 41.15], [-0.24, -0.13, 39.85], [-14.07, -7.48, 38.6], [-8.3, -0.51, 35.91], [-0.31, -0.07, 34.64], [-14.14, -7.43, 33.36], [-8.42, -0.6, 30.73], [-0.45, -0.18, 29.49], [-14.33, -7.52, 28.19]], "largest_force_eV_per_A": 0.078}, "run_times": ["structure search with the learned potential PET-MAD and D3 (183 atoms): 717 s on 16 vCPUs (AMD EPYC).", "r²SCAN+rVV10 potentials and edges of a bulk crystal in our DFT code (12 atoms): 6 s on 16 vCPUs (AMD EPYC).", "HSE06 band edges of a bulk crystal in our DFT code (12 atoms): 11 s on 16 vCPUs (AMD EPYC).", "r²SCAN+rVV10 relaxation of a slab in our DFT code, 3 runs (63 to 183 atoms): 76 to 473 s each on 16 vCPUs (AMD EPYC, Intel Xeon).", "r²SCAN+rVV10 single point of a slab in our DFT code (183 atoms): 315 s on 60 vCPUs (Intel Xeon).", "r²SCAN+rVV10 single point of a slab in our DFT code, 2 runs (63 to 120 atoms): 89 to 173 s each on 16 vCPUs (AMD EPYC)."]}